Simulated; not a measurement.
{"formula": "Sr2AuSi2", "space_group": "C2/m", "property": "orbital make-up of the electronic states", "method": {"name": "r²SCAN, with Löwdin's projections of the states", "program": "our DFT code", "known_error": "In our tests on 61 crystals, our DFT code and VASP agreed within 0.05 eV on a centre and 1 point on a share nine times in ten, but another choice of orbitals often changes a share by 10 to 60% of itself, and typically moves a centre by 0.1 eV, or by 0.3 for an early metal's d and 0.7 for a metal's p."}, "notes": ["Our DFT code projects the states on free atoms' orbitals, made orthogonal by Löwdin's method, and our own script averages over energy, so counts and shares are approximate.", "A shell's centre is the mean energy of the middle 80% of its filled states, over all its element's atoms, and its marks are the means around their 10% and 90% points. Its count includes its share of the bonds, so a formally empty shell has one too.", "Energies are from the Fermi level, and states are counted down to −12 eV, or −17 for Si 3p. A shell may have gaps between its marks, so its centre is a mean and needn't be a level. Weight in a distant band can pull a mark far out, and the centre too.", "Densities of states are of both spins, and are converged to about 5%, except beside narrow peaks and in dips. Those at the Fermi level are averaged over about 0.1 eV, so beside a steep edge they take in its tail.", "The rest of the states lies in shells that aren't named, such as most elements' outer s, or in no orbital, as between the atoms. Most metals' empty p shells aren't projected on, so their neighbours' counts and shares take in part of that weight.", "The empty d shell of Sr is projected on for the shares, and not for the counts.", "The d shell of Sr is wide enough to take in part of the neighbours' states, so its weight at the Fermi level can be too high.", "These states are calculated without spin–orbit coupling, which would split Au 5d."], "caution": "The crystal's structure or ground state is in some doubt; see the notes after the results.", "structure": {"cell": {"a": 11.566, "b": 4.448, "c": 12.009, "beta": 123.55}, "sites": [["Sr", "4i", 0.0647, 0, 0.3475], ["Sr", "4i", 0.2029, 0, 0.0986], ["Au", "4i", 0.2387, 0, 0.6828], ["Si", "4i", 0.3821, 0, 0.4156], ["Si", "4i", 0.5053, 0, 0.1043]], "relaxed_in": "r²SCAN", "starting_structure": "a guess, made by putting other elements into a known structure and scaling its cell"}, "values": {"filled_shells": {"Au 5d": {"electrons_per_atom": 9.7, "centre_eV": -5.01, "lower_mark_eV": -5.9, "upper_mark_eV": -4.0}, "Si 3p": {"electrons_per_atom": 3.6, "centre_eV": -2.22, "lower_mark_eV": -5.8, "upper_mark_eV": -0.4}}, "states_at_the_fermi_level_per_eV_per_atom": 0.42, "mean_states_per_eV_per_atom_in_ranges_from_the_fermi_level": {"−1.5 to 0 eV": 0.53, "−0.3 to 0 eV": 0.46, "0 to 0.3 eV": 0.32, "0 to 1.5 eV": 0.4}, "shares_at_the_fermi_level_percent": {"Si 3p": 48, "Sr 4d": 36, "Au 5d": 5, "the rest": 11}, "states_at_the_fermi_level_per_eV_per_atom_of_its_element": {"Sr 4d": 0.38, "Au 5d": 0.1, "Si 3p": 0.51}}, "ground_state": {"method": "r²SCAN", "program": "our DFT code", "energy_above_hull_meV_per_atom": 49, "magnetic_order": "none"}, "notes_on_the_results": {"notes": ["Within 1.5 eV of the Fermi level the density of states, per eV and atom and averaged over about 0.1 eV, is highest (0.82) at −1.35 eV. It stays above half of that from −2.28 to −1.18 eV, which reaches beyond those 1.5 eV. Within 1.5 eV of the Fermi level it is lowest (0.17) at +0.50 eV.", "The remaining notes are on the crystal's structure and ground state.", "The crystal's relaxation moved far from the starting structure."]}, "run_times": {"this_property": ["Our DFT code, r²SCAN single point with density of states, 2 runs (10 atoms, 9×9×9 k-mesh, 16×16×16 k-mesh for the density of states): 99 s to 1.8 min each on 16 vCPUs (AMD EPYC).", "Of these, the runs added for the analysis of the shells (methods run: r²SCAN) used 28 vCPU-minutes.", "Of these, the runs added for the analysis of the Fermi level (methods run: r²SCAN) used 26 vCPU-minutes.", "A calculation may also rest on runs that weren't added for it."]}}